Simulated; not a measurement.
{"series": "Adsorption of AlCl3 on hexagonal La₂O₃(0001), beyond DFT", "what_changes": "how the surface is ended", "about": "These values are gathered from the members' own records, and the series may have further members that aren't given here. A pair of members is compared in the methods that have both. The methods disagree on it if two put it in opposite orders, each by more than any stated margin, and it's otherwise too close to tell if one is within that margin. Signs are counted likewise. A percentage is null where the mean size is within the margin. Agreement between methods doesn't show that they're right.", "quantities": [{"quantity": "adsorption energy, in eV", "methods_and_checks": ["Plane-wave PAW DFT, with one adsorbate in a periodic slab's cell. A learned potential proposed the poses, r²SCAN+rVV10 relaxed the best, and the other functionals took its lowest structure, which they relaxed again on metals and left as it was elsewhere, so another form may be lower in them. Each value is for the lowest structure found in which the adsorbate stays whole, counted from the clean slab and the free adsorbate, and is negative for binding. A member that reacted in every start, or in effect in its lowest structure, is missing. Reactions weren't searched for and no barrier was calculated, so a member with no remark on a lower product may be only metastable too. Members can also differ in their cell, as each one's coverage shows, and unlike surfaces in their slab's thickness and in how fully they're ended. The methods beyond DFT are single points on r²SCAN+rVV10's structures. The RPA takes the whole slab and PBEsol's orbitals, and rSE adds renormalised single excitations. A CCSD(T)-corrected value is RPA+rSE's on the slab, or failing that r²SCAN+rVV10's, plus CCSD(T)'s difference from it on a capped cluster."], "members": [{"member": "bare hexagonal La₂O₃(0001)", "note": "0.8 per nm²; Al bonded to the surface's O at 1.74 Å; counted from the monomer, though its vapour can be largely dimers; in r²SCAN+rVV10 its class is unchecked against measurements; in RPA+rSE its class is unchecked against measurements", "RPA+rSE": -3.34, "RPA": -3.38, "r²SCAN+rVV10": -3.59, "rev-vdW-DF2": -3.17, "RPBE-D3": -2.92, "HSE06-D3": -3.94, "ωB97M-V": -3.63}, {"member": "hydroxylated hexagonal La₂O₃(0001), with 10.0 OH per nm²", "note": "0.8 per nm²; Cl bonded to the surface's La at 3.01 Å, hydrogen-bonded, with 2 Al–Cl bonds much stretched, with 2 La–O bonds of the slab opened; counted from a metastable form of the clean slab; counted from the monomer, though its vapour can be largely dimers; in r²SCAN+rVV10 its class is unchecked against measurements; its own record has a doubt; in RPA+rSE its class is unchecked against measurements", "RPA+rSE": -3.91, "RPA": -3.65, "r²SCAN+rVV10": -4.06, "rev-vdW-DF2": -3.6, "RPBE-D3": -3.34, "HSE06-D3": -4.31, "ωB97M-V": -4.16}], "agreement": {"margin": 0.05, "all methods": {"on_each_member's_sign": {"agree": 2, "disagree": 0}, "on_each_pair's_order": {"agree": 1, "disagree": 0}}, "RPA against RPA+rSE": {"on_each_member's_sign": {"agree": 2, "disagree": 0}, "on_each_pair's_order": {"agree": 1, "disagree": 0}, "mean_difference": 0.11, "mean_absolute_difference_as_percent_of_the_mean_size": 4.1, "mean_absolute_difference_in_changes_between_members_as_percent_of_their_mean_size": 52.6}, "r²SCAN+rVV10 against RPA+rSE": {"on_each_member's_sign": {"agree": 2, "disagree": 0}, "on_each_pair's_order": {"agree": 1, "disagree": 0}, "mean_difference": -0.2, "mean_absolute_difference_as_percent_of_the_mean_size": 5.5, "mean_absolute_difference_in_changes_between_members_as_percent_of_their_mean_size": 17.5}, "rev-vdW-DF2 against RPA+rSE": {"on_each_member's_sign": {"agree": 2, "disagree": 0}, "on_each_pair's_order": {"agree": 1, "disagree": 0}, "mean_difference": 0.24, "mean_absolute_difference_as_percent_of_the_mean_size": 6.6, "mean_absolute_difference_in_changes_between_members_as_percent_of_their_mean_size": 24.6}, "RPBE-D3 against RPA+rSE": {"on_each_member's_sign": {"agree": 2, "disagree": 0}, "on_each_pair's_order": {"agree": 1, "disagree": 0}, "mean_difference": 0.495, "mean_absolute_difference_as_percent_of_the_mean_size": 13.7, "mean_absolute_difference_in_changes_between_members_as_percent_of_their_mean_size": 26.3}, "HSE06-D3 against RPA+rSE": {"on_each_member's_sign": {"agree": 2, "disagree": 0}, "on_each_pair's_order": {"agree": 1, "disagree": 0}, "mean_difference": -0.5, "mean_absolute_difference_as_percent_of_the_mean_size": 13.8, "mean_absolute_difference_in_changes_between_members_as_percent_of_their_mean_size": 35.1}, "ωB97M-V against RPA+rSE": {"on_each_member's_sign": {"agree": 2, "disagree": 0}, "on_each_pair's_order": {"agree": 1, "disagree": 0}, "mean_difference": -0.27, "mean_absolute_difference_as_percent_of_the_mean_size": 7.4, "mean_absolute_difference_in_changes_between_members_as_percent_of_their_mean_size": 7.0}}}]}